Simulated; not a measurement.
{"formula": "Fr3LaBi2O6", "space_group": "P-3m1", "property": "effective masses", "method": {"name": "r²SCAN+rVV10 without spin–orbit coupling or phonons, as the bare bands' conductivity masses, averaged over each edge's carriers at 300 K", "program": "The DFT code and BoltzTraP2 26.3.1", "known_error": "In our tests against HSE06 with spin–orbit coupling, r²SCAN's mean masses were 8% off for the electrons of 12 semiconductors and 13% off for the holes of nine, which were mostly too light."}, "notes": ["A carrier's mass is the harmonic mean over directions.", "The distance to the next band is the least at one k-point, among the states within 0.1 eV of the edge.", "Spin–orbit coupling on its heavy atoms can change the masses markedly.", "The remaining notes are on the crystal's structure and ground state.", "Nearly all the compounds of Fr from which the hull is built are copies of like elements' compounds, so a missing competing phase is likelier than usual.", "Without spin–orbit coupling, a wide gap in r²SCAN+rVV10 of an oxide of Bi is typically within about 10% of the measured edge of absorption.", "With spin–orbit coupling a gap in r²SCAN+rVV10 is usually too narrow, so it needn't be nearer the real one than the gap without."], "caution": "Some of these results are doubtful; see the notes after them.", "structure": {"cell": {"a": 6.519, "c": 7.953}, "sites": [["Fr", "1a", 0, 0, 0], ["Fr", "2d", "1/3", "2/3", 0.3381], ["La", "1b", 0, 0, 0.5], ["Bi", "2d", "1/3", "2/3", 0.8026], ["O", "6i", 0.1741, 0.8259, 0.6779]], "relaxed_in": "r²SCAN+rVV10", "starting_structure": "a guess, made by putting other elements into another crystal's structure, with its cell estimated from like compounds, by learned potentials and a fit to DFT's volumes"}, "values": {"electron_mass_mₑ": 2.1, "electron_masses_by_direction_mₑ": {"in the ab plane": 1.6, "along c": 6.3}, "electron_density_of_states_mass_mₑ": 5.4, "effective_density_of_conduction_states_at_300_K_per_cm3": 3.2e+20, "conduction_bottom_at": "K", "distance_to_the_next_conduction_band_eV": 0.0, "hole_mass_mₑ": 1.8, "hole_masses_by_direction_mₑ": {"in the ab plane": 2.3, "along c": 1.3}, "hole_density_of_states_mass_mₑ": 4.2, "effective_density_of_valence_states_at_300_K_per_cm3": 2.2e+20, "valence_top_at": "L", "distance_to_the_next_valence_band_eV": 0.14}, "ground_state": {"method": "r²SCAN+rVV10", "program": "dft", "energy_above_hull_meV_per_atom": 0, "magnetic_order": "none"}, "notes_on_the_results": {"notes": ["With spin–orbit coupling the conduction bottom is at Γ, so the electrons' masses may differ from these."]}, "run_times": {"this_property": ["r²SCAN+rVV10 single point with band energies (12 atoms, 36 k-points, bands at 31 k-points): 72 s on 4 vCPUs (Intel Xeon).", "r²SCAN+rVV10 single point with band energies, 4 runs (12 atoms, 36 k-points): from 26 s (bands at 207 k-points) to 45 s (bands at 320 k-points) on 16 vCPUs (Intel Xeon), summing to 2.5 min.", "BoltzTraP2, band interpolation and Boltzmann transport (12 atoms, 7 bands, 464 irreducible k-points): 6 s on 4 vCPUs (AMD EPYC).", "Together these used 45 vCPU-minutes."]}}